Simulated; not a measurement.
{"formula": "Y4RuAl", "space_group": "C2/c", "property": "orbital make-up of the electronic states", "method": {"name": "r²SCAN, with Löwdin's projections of the states", "program": "our DFT code", "known_error": "In our tests on 61 crystals, our DFT code and VASP agreed within 0.05 eV on a centre and 1 point on a share nine times in ten, but another choice of orbitals often changes a share by 10 to 60% of itself, and typically moves a centre by 0.1 eV, or by 0.3 for an early metal's d and 0.7 for a metal's p."}, "notes": ["Our DFT code projects the states on free atoms' orbitals, made orthogonal by Löwdin's method, and our own script averages over energy, so counts and shares are approximate.", "A shell's centre is the mean energy of the middle 80% of its filled states, over all its element's atoms, and its marks are the means around their 10% and 90% points. Its count includes its share of the bonds, so a formally empty shell has one too.", "Energies are from the Fermi level, and states are counted down to −12 eV, or −17 for Y 4d and Al 3p. A shell may have gaps between its marks, so its centre is a mean and needn't be a level. Weight in a distant band can pull a mark far out, and the centre too.", "Densities of states are of both spins, and are converged to about 5%, except beside narrow peaks and in dips. Those at the Fermi level are averaged over about 0.1 eV, so beside a steep edge they take in its tail.", "The rest of the states lies in shells that aren't named, such as most elements' outer s, or in no orbital, as between the atoms. Most metals' empty p shells aren't projected on, so their neighbours' counts and shares take in part of that weight.", "The d shell of Y is wide enough to take in part of the neighbours' states, so its weight in the filled states and at the Fermi level can be too high."], "values": {"filled_shells": {"Y 4d": {"electrons_per_atom": 2.0, "centre_eV": -1.58, "lower_mark_eV": -3.3, "upper_mark_eV": -0.2}, "Ru 4d": {"electrons_per_atom": 7.5, "centre_eV": -2.21, "lower_mark_eV": -3.0, "upper_mark_eV": -1.2}, "Al 3p": {"electrons_per_atom": 2.5, "centre_eV": -1.55, "lower_mark_eV": -3.1, "upper_mark_eV": -0.4}}, "states_at_the_fermi_level_per_eV_per_atom": 0.89, "mean_states_per_eV_per_atom_in_ranges_from_the_fermi_level": {"−1.5 to 0 eV": 0.84, "−0.3 to 0 eV": 0.92, "0 to 0.3 eV": 1.01, "0 to 1.5 eV": 1.0}, "shares_at_the_fermi_level_percent": {"Y 4d": 68, "Al 3p": 10, "Ru 4d": 7, "the rest": 15}, "states_at_the_fermi_level_per_eV_per_atom_of_its_element": {"Y 4d": 0.91, "Ru 4d": 0.39, "Al 3p": 0.52}}, "structure": {"cell": {"a": 8.573, "b": 12.676, "c": 6.21, "beta": 107.12}, "sites": [["Y", "8f", 0.1067, 0.1686, 0.0429], ["Y", "8f", 0.2095, 0.4214, 0.4048], ["Ru", "4e", 0, 0.0015, 0.25], ["Al", "4e", 0, 0.6249, 0.25]], "relaxed_in": "r²SCAN", "starting_structure": "a guess, made by putting other elements into a known structure and scaling its cell"}, "ground_state": {"method": "r²SCAN", "program": "our DFT code", "energy_above_hull_meV_per_atom": 53, "magnetic_order": "none"}, "notes_on_the_results": {"notes": ["Within 1.5 eV of the Fermi level the density of states, per eV and atom and averaged over about 0.1 eV, is highest (1.23) at the lower end of that range. Within 1.5 eV of the Fermi level it is lowest (0.59) at −0.55 eV."]}, "run_times": {"this_property": ["Our DFT code, r²SCAN single point with density of states (12 atoms, 150 k-points, 1,100-point k-mesh for the density of states): 43 s on 16 vCPUs (AMD EPYC)."]}}